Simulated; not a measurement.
{"material": "Pnma SrY₂O₄(100) on P6₃/mmc WSe₂(0001)", "family": "junctions of semiconductors and insulators", "design": {"substrate": "WSe2", "film": "SrY2O4", "fit": 1}, "method": "One abrupt interface between two stoichiometric slabs in vacuum, at 0 K, with the film strained to the substrate. Indices are on the axes of each space group's standard setting. Each crystal was relaxed beforehand in r²SCAN+rVV10 in VASP. The learned potential PET-MAD ranked its faces and endings, and with D3 chose the arrangement, and but for magnetic metals and some other magnets set the film's thinning and inner displacements and each slab's far face, which DFT holds as they are. r²SCAN+rVV10 in our DFT code (PAW, 480 eV, dipole correction) relaxed up to 6 Å on each side of the interface, and the same atoms of each slab alone, for up to three pairs of endings. The values are those of the pair with the highest work of separation less the cost of its two cuts, which is the potential's less what the bare slabs gain in DFT. Band edges are those of the unstrained bulk crystals in HSE06, plus any spin–orbit shift from r²SCAN in VASP, lined up by the atoms' potentials in each slab's middle, and followed to the interface along any field there.", "check_against_measurements": {"summary": "The valence offsets were compared with published measurements on 103 pairs, whatever face was measured, and the conduction offsets on 40, many of them derived from measured gaps. They were 0.91 and 0.93 eV off (root mean square). Half of the valence offsets were within 0.38 eV, but 19 missed by over 1 eV, and the worst by 3.9 eV. Sorted afterwards, those with a face that is said to be made neutral by a partly filled plane, or with a warning of a field, did no better than predicting no change, and those with a gap of over 6 eV were about 1.2 eV off. The work and the dipole are unchecked. About a fifth of the library was added after this comparison: most of its magnets, ordered alloys and semimetals, every crystal of over 24 atoms, and those with Pr, Nd or a noble gas.", "properties": {"valence offset": {"bar": "missed, with a mean error in a change of 0.92 eV, against a bar of 0.35 and 1.76 for predicting no change", "least_change_taken_as_resolved": "0.95 eV"}, "conduction offset": {"bar": "missed, with a mean error in a change of 0.70 eV, against a bar of 0.35 and 1.42 for predicting no change", "least_change_taken_as_resolved": "0.95 eV"}}}, "warnings": ["Only those faces of SrY₂O₄ that have small cells were tried, so it may have one of lower energy.", "Nothing tests how far the two crystals would react in time, or whether this interface could be grown. Other faces, endings or oxygen contents can give very different values."], "caution": "Some of these results are doubtful; see the notes after them.", "substrate": {"formula": "WSe2", "space_group": "P6_3/mmc", "lattice_lengths_A": [3.299, 3.299, 13.083], "face": "(0001)", "cells_in_the_ending": 1, "outer_planes_before_relaxing": "Se, W at 1.7 Å", "on_the_relaxed_bare_face": "each element's outermost atom lies at a depth of 0.0 Å for Se and 1.7 Å for W", "hse06_gap_eV": 1.42, "r2scan_rvv10_gap_without_spin_orbit_coupling_eV": 1.12, "spin_orbit_coupling_included": true, "bare_ionisation_energy_eV": 5.12, "bare_electron_affinity_eV": 3.7}, "film": {"formula": "SrY2O4", "space_group": "Pnma", "lattice_lengths_A": [10.03, 3.404, 11.889], "face": "(100)", "cells_in_the_ending": 1, "outer_planes_before_relaxing": "Sr, O at 0.4 Å, O at 1.2 Å, Y₂O at 1.7 Å (the cut goes through a plane of Sr₂, and leaves it partly filled, with Sr)", "on_the_relaxed_bare_face": "each element's outermost atom lies at a depth of 0.0 Å for Sr, 0.2 Å for O and 1.5 Å for Y", "note": "The lattice lengths are the unstrained crystal's, and the bare levels the strained film's.", "hse06_gap_eV": 5.3, "r2scan_rvv10_gap_without_spin_orbit_coupling_eV": 4.25, "spin_orbit_coupling_included": true, "bare_ionisation_energy_eV": 4.93, "bare_electron_affinity_eV": -0.38}, "fit": "1 cell of SrY₂O₄(100) on 4 of WSe₂(0001), with [010] along [11-20], in 37.7 Å² and 104 atoms; the film is strained by −3.1% and −3.9% in the plane and +2.8% along its normal", "values": {"valence_offset_eV": -0.18, "conduction_offset_eV": 3.71, "work_of_separation_J_per_m2": 0.39, "shortest_distance_across_A": 3.24, "interface_dipole_eV": -0.37, "alignment": "straddling (type I), with the lower conduction edge in WSe₂ and the higher valence edge in WSe₂"}, "standard_errors": {}, "definitions": {"valence_offset_eV": "The film's valence edge less the substrate's.", "conduction_offset_eV": "The film's conduction edge less the substrate's.", "work_of_separation_J_per_m2": "The energy to part the interface into two relaxed slabs, with the film still strained.", "shortest_distance_across_A": "The shortest distance between an atom of the substrate and one of the film.", "interface_dipole_eV": "How far joining raises the film's levels against the substrate's, from where a common vacuum level puts them."}, "search": ["the learned potential PET-MAD, with D3's dispersion, relaxed 32 placings, and has a work of separation of 0.60 J/m² for this one", "WSe₂ ends, before relaxing and in one cell of its face, in Se, W at 1.7 Å", "SrY₂O₄ ends, before relaxing and in one cell of its face, in Sr, O at 0.4 Å, O at 1.2 Å, Y₂O at 1.7 Å (the cut goes through a plane of Sr₂, and leaves it partly filled, with Sr)"], "other_endings": [], "bonding": "shortest distance across 3.24 Å (O–Se, the film's atom first); contacts within 1.17 times their covalent radii and 0.7 Å of both atoms' shortest: Sr–Se 8.0 per nm² at 3.24–3.40 Å", "structure": {"cell_A": [[3.299, 0.0, 0.0], [0.0, 11.429, 0.0], [0.0, 0.0, 60.48]], "symbols": "Se W Se Se W Se Se W Se Se W Se Se W Se Se W Se Se W Se Se W Se Se W Se Se W Se Se W Se Se W Se Se W Se Se W Se Se W Se Se W Se Sr O O Y Y O O O O Y Y O O Sr Sr O O Y Y O O O O Y Y O O Sr Sr O O Y Y O O O O Y Y O O Sr Sr O O Y Y O O O O Y Y O O Sr", "substrate_atoms": 48, "positions_from_the_learned_potential_A": [[1.66, 0.95, 7.31], [0.0, 1.9, 8.97], [1.65, 0.95, 10.63], [3.3, 1.9, 13.95], [1.65, 0.95, 15.61], [3.3, 1.9, 17.28], [1.65, 0.95, 20.49], [3.3, 1.9, 22.15], [1.65, 0.95, 23.82], [1.65, 2.82, 27.05], [3.3, 1.88, 28.71], [1.65, 2.85, 30.37], [0.01, 3.8, 7.31], [1.65, 4.76, 8.97], [0.0, 3.8, 10.63], [1.65, 4.76, 13.95], [3.3, 3.81, 15.61], [1.65, 4.76, 17.28], [3.3, 3.81, 20.49], [1.65, 4.76, 22.15], [3.3, 3.81, 23.82], [3.3, 5.68, 27.0], [1.65, 4.74, 28.68], [3.29, 5.67, 30.33], [1.66, 6.66, 7.31], [0.0, 7.61, 8.97], [1.65, 6.66, 10.63], [-0.0, 7.62, 13.95], [1.65, 6.67, 15.61], [-0.0, 7.62, 17.28], [1.65, 6.67, 20.49], [-0.0, 7.62, 22.15], [1.65, 6.67, 23.82], [1.65, 8.57, 27.03], [3.29, 7.57, 28.66], [1.64, 8.55, 30.29], [0.01, 9.52, 7.31], [1.65, 10.47, 8.97], [0.0, 9.52, 10.63], [1.65, 10.48, 13.95], [3.3, 9.52, 15.61], [1.65, 10.48, 17.28], [3.3, 9.52, 20.49], [1.65, 10.48, 22.15], [3.3, 9.52, 23.82], [3.29, 11.42, 27.04], [1.64, 10.49, 28.7], [3.29, 11.41, 30.4], [1.63, 2.12, 53.17], [3.28, 0.37, 52.93], [3.28, 3.76, 52.25], [1.63, 10.85, 51.67], [1.63, 5.22, 51.48], [1.63, 8.72, 51.45], [3.28, 6.26, 50.7], [1.63, 1.51, 50.77], [3.28, 10.62, 50.01], [3.28, 2.61, 49.96], [3.28, 8.36, 50.07], [1.63, 4.16, 49.55], [1.63, 7.63, 48.56], [3.28, 5.66, 48.21], [1.63, 11.26, 48.23], [3.28, 1.93, 47.85], [3.28, 9.89, 46.92], [1.63, 2.62, 46.44], [1.63, 8.35, 46.45], [1.63, 4.83, 46.42], [3.28, 7.14, 45.79], [1.63, 0.67, 45.48], [3.28, 2.99, 44.85], [3.28, 10.89, 44.83], [3.28, 5.2, 44.84], [1.63, 9.35, 44.35], [1.63, 5.91, 43.44], [3.28, 7.94, 43.07], [1.63, 2.23, 43.05], [3.28, 0.2, 42.68], [3.28, 3.64, 41.77], [1.63, 10.92, 41.28], [1.63, 5.18, 41.29], [1.63, 8.71, 41.26], [3.28, 6.39, 40.64], [1.63, 1.43, 40.33], [3.28, 10.54, 39.7], [3.28, 2.64, 39.67], [3.28, 8.33, 39.68], [1.63, 4.18, 39.19], [1.63, 7.66, 38.29], [3.28, 5.56, 37.87], [1.63, 11.36, 37.88], [3.28, 1.9, 37.57], [3.28, 9.89, 36.56], [1.63, 2.62, 36.04], [1.63, 8.34, 36.15], [1.63, 4.86, 36.14], [3.28, 7.17, 35.45], [1.63, 0.53, 35.38], [3.28, 2.97, 34.65], [3.28, 10.93, 34.58], [3.28, 5.12, 34.48], [1.63, 9.43, 33.95], [1.63, 6.03, 33.26], [3.29, 7.8, 32.94]], "relaxed_positions_A": [[1.66, 0.95, 7.31], [0.0, 1.9, 8.97], [1.65, 0.95, 10.63], [3.3, 1.9, 13.95], [1.65, 0.95, 15.61], [3.3, 1.9, 17.28], [1.65, 0.95, 20.49], [3.3, 1.9, 22.15], [1.65, 0.95, 23.82], [1.64, 2.84, 27.11], [3.29, 1.9, 28.78], [1.64, 2.86, 30.45], [0.01, 3.8, 7.31], [1.65, 4.76, 8.97], [0.0, 3.8, 10.63], [1.65, 4.76, 13.95], [3.3, 3.81, 15.61], [1.65, 4.76, 17.28], [3.3, 3.81, 20.49], [1.65, 4.76, 22.15], [3.3, 3.81, 23.82], [3.29, 5.68, 27.07], [1.64, 4.75, 28.76], [3.29, 5.68, 30.43], [1.66, 6.66, 7.31], [0.0, 7.61, 8.97], [1.65, 6.66, 10.63], [0.0, 7.62, 13.95], [1.65, 6.67, 15.61], [0.0, 7.62, 17.28], [1.65, 6.67, 20.49], [0.0, 7.62, 22.15], [1.65, 6.67, 23.82], [1.64, 8.56, 27.08], [3.29, 7.57, 28.73], [1.64, 8.56, 30.36], [0.01, 9.52, 7.31], [1.65, 10.47, 8.97], [0.0, 9.52, 10.63], [1.65, 10.48, 13.95], [3.3, 9.52, 15.61], [1.65, 10.48, 17.28], [3.3, 9.52, 20.49], [1.65, 10.48, 22.15], [3.3, 9.52, 23.82], [3.29, 11.43, 27.1], [1.64, 10.48, 28.75], [3.29, 11.42, 30.44], [1.64, 2.1, 53.23], [3.29, 0.35, 52.99], [3.28, 3.75, 52.31], [1.64, 10.83, 51.73], [1.64, 5.2, 51.53], [1.64, 8.7, 51.5], [3.28, 6.24, 50.76], [1.64, 1.5, 50.82], [3.29, 10.6, 50.07], [3.28, 2.59, 50.02], [3.29, 8.35, 50.12], [1.64, 4.14, 49.6], [1.64, 7.62, 48.61], [3.28, 5.64, 48.27], [1.64, 11.25, 48.28], [3.29, 1.91, 47.9], [3.29, 9.88, 46.98], [1.64, 2.6, 46.49], [1.64, 8.34, 46.51], [1.64, 4.81, 46.47], [3.29, 7.12, 45.85], [1.63, 0.65, 45.54], [3.28, 2.97, 44.91], [3.28, 10.87, 44.88], [3.29, 5.18, 44.89], [1.64, 9.33, 44.4], [1.64, 5.89, 43.5], [3.28, 7.92, 43.12], [1.63, 2.21, 43.1], [3.28, 0.18, 42.73], [3.29, 3.62, 41.82], [1.64, 10.9, 41.33], [1.64, 5.16, 41.35], [1.63, 8.69, 41.32], [3.28, 6.37, 40.69], [1.64, 1.41, 40.38], [3.29, 10.52, 39.75], [3.28, 2.62, 39.72], [3.28, 8.31, 39.74], [1.64, 4.16, 39.25], [1.63, 7.61, 38.32], [3.29, 5.54, 37.95], [1.64, 11.37, 37.97], [3.29, 1.9, 37.6], [3.29, 9.86, 36.62], [1.64, 2.62, 36.09], [1.64, 8.32, 36.22], [1.64, 4.87, 36.15], [3.29, 7.2, 35.41], [1.64, 0.53, 35.46], [3.29, 2.97, 34.68], [3.29, 10.92, 34.69], [3.29, 5.1, 34.51], [1.64, 9.45, 33.98], [1.64, 6.0, 33.2], [3.29, 7.83, 33.06]], "largest_force_eV_per_A": 0.035}, "notes_on_the_results": {"warnings": ["In the slab of SrY₂O₄, the elements' potentials have shifted from the bulk's by amounts that differ by 0.35 eV, and their mean places its edges.", "SrY₂O₄'s bare levels, and so the dipole, are those of its partly filled plane, and may be far from a real surface's. So may the line-up, where the crystals hardly bond.", "The joined cell has rearranged, moving an atom of Se in WSe₂ by 1.9 Å, and another search could end elsewhere.", "Alone, the slab of WSe₂ has rearranged, moving an atom of Se by 1.9 Å, much as in the joined cell. Its bare levels are that slab's, and the work is measured against it."]}, "run_times": ["structure search with the learned potential PET-MAD and D3 (104 atoms): 126 s on 16 vCPUs (AMD EPYC).", "r²SCAN+rVV10 potentials and edges of a bulk crystal in our DFT code, 2 runs (6 to 28 atoms): 6 to 9 s each on 16 vCPUs (AMD EPYC).", "HSE06 band edges of a bulk crystal in our DFT code (6 atoms): 15 s on 16 vCPUs (AMD EPYC).", "HSE06 band edges of a bulk crystal in our DFT code (28 atoms): 7 s on 60 vCPUs (AMD EPYC).", "r²SCAN+rVV10 relaxation of a slab in our DFT code, 3 runs (48 to 104 atoms): 52 to 872 s each on 16 vCPUs (AMD EPYC).", "r²SCAN+rVV10 single point of a slab in our DFT code, 3 runs (48 to 104 atoms): 32 to 205 s each on 16 vCPUs (AMD EPYC, Intel Xeon)."]}